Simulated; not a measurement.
{"film": "amorphous In–Ga–Zn oxide (In:Ga:Zn = 3:2:1)", "defect": "one H in an oxygen vacancy", "series": "Single H atoms in oxygen vacancies in amorphous In–Ga–Zn oxide (In:Ga:Zn = 3:2:1), from site to site", "method": "Plane-wave PAW DFT in our DFT code, at the one k-point (¼, ¼, ¼) and at the film's own fixed lattice. r²SCAN found the structures, with the middle of a smooth cutoff at 330 eV in the searches and then at 540 eV. HSE06, DD-PBE0 and HISS are single points at those structures, at 510 eV. DD-PBE0 has 1/ε∞ = 0.267 of exact exchange, by the film's calculated ε∞, and HISS is a double range-separated hybrid. An even number of electrons was relaxed without spin, and then tested for a lower magnetic state in r²SCAN, but in the hybrids only at saddles with a narrow gap. \"HSE06, relaxed\" is no single point, but has each structure converged again in HSE06. At each charge DFT relaxed starting structures about the site, and for a full shell that stayed there a learned potential proposed more. The lowest form at the site was taken, which needn't be the lowest in the cell. Where hops were searched, it then settled, step by step, into any lower minimum that it reaches with its electrons kept, either over less than 0.2 eV or, if that minimum is no hop away, by a way no higher than its lowest hop. Values are for the settled form unless they say otherwise. Only forms with the H on metal were searched, and a hydroxyl beside trapped electrons may lie lower. Further electrons count as the defect's if a metal within 4.2 Å of the H has a good share of them, so their trap may be a new bond beside it. Some starts at −1 moved metals or an O by 1 to 3 Å to make room for one, and how fast such a form arises is unknown. The learned potential followed up only the first round of those starts, and only where that gave a new or lower form. A hop moves an O or H by over 1.5 Å to another site, or changes what an H is bonded to. It keeps any trapped electrons at every minimum and saddle on its way, and in r²SCAN has a barrier back of at least 0.15 eV. Its barrier is r²SCAN's highest saddle over the start, with no zero-point energy or correction for images. Where it has several, those within 0.1 eV of that one were tested too, and some lower ones, as where its prefactor is large. Its rate adds the waiting time over any of them that lengthens the wait by a quarter or more in some method. An untested one may still be the slowest. A rate is along that one way, and counts no time in any minimum but the start. A hop's end may fall further. A single hop may be undone, so these aren't the activation energies of diffusion. Climbing-image nudged elastic bands (NEBs) ran towards the likeliest neighbouring minima. A saddle was sought at each hump, and any that converged was relaxed down both sides, until saddles, or NEBs with no hump, joined the two ends, or a few rounds had run. The lowest hops found are given, with each sort of end in turn. Rates are from harmonic transition-state theory with quantum modes and no thermal expansion, times Skodje and Truhlar's tunnelling factor for a parabolic barrier. A prefactor is one saddle's rate divided by exp(−barrier/kT), so it includes the zero-point energy, which the barrier leaves out. Every method's rate has r²SCAN's prefactor, in which any other mode within 15 cm⁻¹ of zero counts as 15. The modes are the whole cell's, at the lower cutoff. Structures and charges are r²SCAN's. In, Ga and Zn count as bonded to O within 2.65, 2.35 and 2.5 Å, and to H within 2.45, 2.2 and 2.25. A bond to O is broken or made if it passes that by 0.15 Å on both sides. Coordinates are in Å from the O, the vacant site, the H or the middle of two H.", "film's_making": "The film is modelled by 8 cubic, periodic and stoichiometric cells of 174 atoms, with no surface and no hydrogen of their own. A learned potential cooled each from a melt, at 10 K/ps from 1,900 to 700 K, at no pressure. r²SCAN relaxed the cells to zero pressure, though a cube keeps a shear stress of about 1 GPa, and aged them: it put a vacancy (neutral, and +2) or a proton at each O, or a hydride beside each metal atom, relaxed, undid that and relaxed again, and kept any form that was over 0.04 eV lower with no O–O or metal–metal bond. A wider search can still find lower ones. A sputtered or ALD film isn't made so, and its structure may differ.", "known_errors": "At 34 sites r²SCAN's search was repeated with twice the effort and another seed. Of their 50 lowest barriers, 37 stayed within 0.05 eV. The rest moved by a median of 24%, and three several-fold, mostly as the defect began in another form. At the full cutoff and with opposite finite differences, 12 hops' r²SCAN prefactors moved by 0.08 of a decade (root mean square; 20%), but the harmonic approximation itself wasn't tested. Converged again in cells eight times as large, in r²SCAN at the lower cutoff, 61 barriers moved by 0.10 eV (root mean square; 12% of their mean), and most where the defect rearranges the film widely. Nine more had saddles whose filled level lay over r²SCAN's conduction edge or within 0.3 eV of it, and at least four of those ionised. Even with their electrons kept at the defect, the nine fell by 25% on average (17% in HSE06 at those structures), and two by over 75%. At the same structures, 31 r²SCAN barriers differed in VASP by 0.05 eV (root mean square; 6%). Against the RPA at the same structures, 36 barriers of defects with H were on average 12% lower in r²SCAN, and 7 to 8% in HSE06 and DD-PBE0, while HISS's scattered by 12%. For 24 of bare vacancies, the root mean square difference was 5% in HSE06 and DD-PBE0, 10% in r²SCAN and 14% in HISS.", "lab_check": "We found no measured barrier or rate that is known to be this defect's, so these values are unchecked. Models of films' anneals and transistors' drift that were built on like calculations have missed their tests against measurements.", "cell": {"atoms": "In36 Ga24 Zn12 O102", "side_Å": 12.98, "film's_density_g/cm³": 6.15}, "site": "cell 5, site 73 (In2Ga), an O that was chosen at random, apart from its cell's others", "charges": [{"charge": "+1", "start": {"vacant_O_site_in_the_perfect_film": {"its_metals_(and_how_many_O_each_has)": "Ga at 1.84 Å (4 O), In at 2.08 Å (6 O), In at 2.11 Å (6 O)", "Bader_charge_e": -1.32, "electron's_potential_energy_over_the_mean_at_O_eV": 0.19}, "hydrogen_is": "H on metal", "hydrogen": [{"nearest_O_Å": 2.547, "its_metals": "In at 1.87 Å (5 O), In at 1.97 Å (5 O)", "Bader_charge_e": -0.46}]}, "search": "36 relaxations at neighbouring places, 31 NEBs and 35 saddles", "ionising": "It can give electrons to the conduction band, as it becomes a hydroxyl. In r²SCAN the lowest such way found has its top 1.69 eV over the start. That is only an upper bound, and has no rate, since the band lies well over its true edge at this k-point.", "hops": [{"hop": "from H on metal to a hydroxyl", "saddles_on_the_way": 1, "H_moves_Å": [2.56], "film's_change": {"furthest_move": "In by 0.66 Å", "move_over_0.5_Å": "1 In and 1 O", "bonds_broken": "1 In–O and 2 Ga–O", "bonds_made": "1 In–O and 2 Ga–O"}, "saddle": {"its_unstable_mode_moves_most": "H", "hydrogen": [{"nearest_O_Å": 1.397, "next_O_Å": 2.83, "between_those_O_Å": 3.37, "nearest_O's_metals": "Zn at 2.07 Å (4 O), In at 2.12 Å (5 O), In at 2.31 Å (6 O)", "its_metals": "In at 1.98 Å (5 O), In at 2.26 Å (5 O)", "Bader_charge_e": -0.05}], "atoms_within_3.5_Å_of_the_moving_H_xyz": "H 0.00 0.00 0.00; O -1.18 -0.28 0.70; In 1.11 1.24 -1.06; In 0.26 -0.08 2.25; In -2.13 1.70 0.00; O -0.74 2.44 -1.24; Zn -1.82 -2.17 0.14; O 0.02 0.62 -2.94; Ga -0.59 -1.12 -2.73; O -1.93 -1.81 -1.74; O 0.92 -2.14 -2.30; O 0.46 -2.27 2.37; Ga 2.47 -1.62 -1.50; O 2.88 0.11 -1.91; O 2.82 2.00 0.17", "imaginary_wavenumber_cm⁻¹": 1271}, "end": {"hydrogen_is": "a hydroxyl", "hydrogen": [{"nearest_O_Å": 0.971, "next_O_Å": 2.29, "between_those_O_Å": 2.82, "nearest_O's_metals": "Zn at 2.00 Å (4 O), In at 2.24 Å (5 O), In at 2.28 Å (6 O)", "Bader_charge_e": 0.58}], "trapped_electrons": {"of_the_highest_filled_level": "In with 5 O has 19% (and gains 0.54 e), In with 5 O has 19% (and gains 0.54 e)", "closest_of_those_metals": "In–In at 2.99 Å, against 3.77 in the perfect film"}}, "end_over_the_start_eV": {"r²SCAN": 0.2, "HSE06": 0.06, "DD-PBE0": 0.08, "HISS": 0.13, "HSE06, relaxed": 0.07}, "barrier_eV": {"r²SCAN": 1.11, "HSE06": 1.1, "DD-PBE0": 1.13, "HISS": 1.21, "HSE06, relaxed": 1.13}, "barrier's_range_across_methods": {"eV": 0.11, "percent_of_their_mean": 10}, "repeats": [{"method": "Exact exchange with RPA correlation in our DFT code, on r²SCAN's orbitals, with a screening cutoff of 200 eV and at the same k-point and structures. The program warns of so coarse a mesh, but in one InGaZnO₄ cell a 2×2×2 one moved a level and two barriers by under 0.01 eV (about 1% of a barrier).", "barrier_eV": 1.31}], "zero-point_change_eV": -0.06, "rates": {"100 °C": {"prefactor_THz": 650.0, "log10_of_the_rate_per_second": {"r²SCAN": -0.2, "HSE06": -0.1, "DD-PBE0": -0.4, "HISS": -1.6, "HSE06, relaxed": -0.5}, "range_in_decades": 1.5, "H's_rate_over_D's": 3.9}, "250 °C": {"prefactor_THz": 240.0, "log10_of_the_rate_per_second": {"r²SCAN": 3.6, "HSE06": 3.7, "DD-PBE0": 3.5, "HISS": 2.7, "HSE06, relaxed": 3.5}, "range_in_decades": 1.0, "H's_rate_over_D's": 2.2}, "400 °C": {"prefactor_THz": 170.0, "log10_of_the_rate_per_second": {"r²SCAN": 5.9, "HSE06": 6.0, "DD-PBE0": 5.8, "HISS": 5.1, "HSE06, relaxed": 5.8}, "range_in_decades": 0.8, "H's_rate_over_D's": 1.8}}}, {"hop": "H moves among the metals", "saddles_on_the_way": 1, "H_moves_Å": [1.86], "film's_change": {"furthest_move": "O by 1.63 Å", "move_over_0.5_Å": "5 O", "bonds_broken": "2 In–O, 2 Ga–O and 2 Zn–O", "bonds_made": "5 In–O and 1 Zn–O"}, "saddle": {"its_unstable_mode_moves_most": "H", "hydrogen": [{"nearest_O_Å": 2.359, "its_metals": "In at 2.03 Å (5 O), In at 2.31 Å (6 O)", "Bader_charge_e": -0.49}], "atoms_within_3.5_Å_of_the_moving_H_xyz": "H 0.00 0.00 0.00; In -1.26 0.39 1.55; Ga 0.67 -1.72 1.37; In -0.59 1.64 -1.52; O -2.20 0.82 -0.25; O 0.82 -0.07 2.33; O 0.95 -2.26 -0.45; Ga 0.81 -1.32 -1.97; O 1.17 0.44 -2.35; O 1.11 2.41 -0.31; O -1.16 -1.82 1.79; In 1.48 2.10 1.87; In 2.85 1.25 -1.13; O -0.53 2.49 2.25; O -0.68 -1.91 -2.85", "imaginary_wavenumber_cm⁻¹": 79}, "end": {"hydrogen_is": "H on metal", "hydrogen": [{"nearest_O_Å": 2.452, "its_metals": "Ga at 1.62 Å (3 O), Ga at 2.05 Å (4 O)", "Bader_charge_e": -0.47}]}, "end_over_the_start_eV": {"r²SCAN": 0.89, "HSE06": 0.87, "DD-PBE0": 0.86, "HISS": 0.84, "HSE06, relaxed": 0.91}, "barrier_eV": {"r²SCAN": 1.13, "HSE06": 1.08, "DD-PBE0": 1.08, "HISS": 1.1, "HSE06, relaxed": 1.13}, "barrier's_range_across_methods": {"eV": 0.05, "percent_of_their_mean": 5}, "zero-point_change_eV": -0.01, "rates": {"100 °C": {"prefactor_THz": 3.7, "log10_of_the_rate_per_second": {"r²SCAN": -2.7, "HSE06": -2.0, "DD-PBE0": -2.0, "HISS": -2.2, "HSE06, relaxed": -2.7}, "range_in_decades": 0.7, "H's_rate_over_D's": 1.2}, "250 °C": {"prefactor_THz": 3.5, "log10_of_the_rate_per_second": {"r²SCAN": 1.7, "HSE06": 2.1, "DD-PBE0": 2.1, "HISS": 2.0, "HSE06, relaxed": 1.6}, "range_in_decades": 0.5, "H's_rate_over_D's": 1.1}, "400 °C": {"prefactor_THz": 3.4, "log10_of_the_rate_per_second": {"r²SCAN": 4.1, "HSE06": 4.4, "DD-PBE0": 4.4, "HISS": 4.3, "HSE06, relaxed": 4.1}, "range_in_decades": 0.4, "H's_rate_over_D's": 1.1}}}, {"hop": "from H on metal to a hydroxyl", "saddles_on_the_way": 1, "H_moves_Å": [2.07], "film's_change": {"furthest_move": "O by 0.65 Å", "move_over_0.5_Å": "2 O", "bonds_broken": "1 In–O and 1 Ga–O", "bonds_made": "1 In–O and 1 Ga–O"}, "saddle": {"its_unstable_mode_moves_most": "H", "hydrogen": [{"nearest_O_Å": 1.416, "next_O_Å": 2.57, "between_those_O_Å": 3.05, "nearest_O's_metals": "Ga at 1.97 Å (6 O), In at 2.20 Å (6 O), In at 2.22 Å (6 O), In at 2.54 Å (5 O)", "its_metals": "In at 1.87 Å (5 O), In at 2.29 Å (5 O)", "Bader_charge_e": -0.06}], "atoms_within_3.5_Å_of_the_moving_H_xyz": "H 0.00 0.00 0.00; O 1.17 0.78 -0.19; In -0.70 0.00 -1.73; In -1.38 -1.07 1.47; In 1.48 0.53 1.97; O -0.56 0.97 2.31; O 1.18 -1.12 -2.32; O 0.74 -1.63 2.25; Ga 1.18 2.53 -1.08; In 2.85 -0.39 -1.06; O -0.04 1.89 -2.55; O -0.44 3.16 -0.26; O -2.55 1.00 -1.89; O 3.26 -0.20 1.08", "imaginary_wavenumber_cm⁻¹": 1370}, "end": {"hydrogen_is": "a hydroxyl", "hydrogen": [{"nearest_O_Å": 0.98, "next_O_Å": 2.53, "between_those_O_Å": 3.01, "nearest_O's_metals": "Ga at 2.00 Å (6 O), In at 2.25 Å (6 O), In at 2.28 Å (5 O)", "Bader_charge_e": 0.49}], "trapped_electrons": {"of_the_highest_filled_level": "In with 4 O has 20% (and gains 0.73 e), In with 5 O has 11% (and gains 0.38 e)", "closest_of_those_metals": "In–In at 3.27 Å, against 3.77 in the perfect film"}}, "end_over_the_start_eV": {"r²SCAN": 0.67, "HSE06": 0.54, "DD-PBE0": 0.56, "HISS": 0.63, "HSE06, relaxed": 0.59}, "barrier_eV": {"r²SCAN": 1.43, "HSE06": 1.45, "DD-PBE0": 1.48, "HISS": 1.67, "HSE06, relaxed": 1.46}, "barrier's_range_across_methods": {"eV": 0.24, "percent_of_their_mean": 16}, "zero-point_change_eV": -0.06, "rates": {"100 °C": {"prefactor_THz": 2100.0, "log10_of_the_rate_per_second": {"r²SCAN": -4.0, "HSE06": -4.3, "DD-PBE0": -4.7, "HISS": -7.2, "HSE06, relaxed": -4.3}, "range_in_decades": 3.2, "H's_rate_over_D's": 4.3}, "250 °C": {"prefactor_THz": 630.0, "log10_of_the_rate_per_second": {"r²SCAN": 1.0, "HSE06": 0.8, "DD-PBE0": 0.5, "HISS": -1.3, "HSE06, relaxed": 0.8}, "range_in_decades": 2.3, "H's_rate_over_D's": 2.1}, "400 °C": {"prefactor_THz": 430.0, "log10_of_the_rate_per_second": {"r²SCAN": 3.9, "HSE06": 3.7, "DD-PBE0": 3.5, "HISS": 2.1, "HSE06, relaxed": 3.7}, "range_in_decades": 1.8, "H's_rate_over_D's": 1.8}}}]}], "note_on_the_runs": "A run of rough relaxations has up to four, with the time of all and the steps of the longest.", "run_times": ["rough r²SCAN relaxations of a search, in our DFT code, 9 runs (174 atoms): 734 to 1,362 s each on 4 vCPUs (AMD EPYC, Intel Xeon).", "rough r²SCAN bands, with their saddles and descents, in our DFT code, 25 runs (174 atoms): 138 to 2,993 s each on 8 vCPUs (AMD EPYC, Intel Xeon).", "rough r²SCAN bands, with their saddles and descents, in our DFT code, 6 runs (174 atoms): 609 to 2,768 s each on 4 vCPUs (AMD EPYC, Intel Xeon).", "r²SCAN saddle search and single point, in our DFT code, 4 runs (174 atoms): 253 to 1,137 s each on 8 vCPUs (AMD EPYC, Intel Xeon).", "single points in HSE06, DD-PBE0, HISS, with the search for lower states, in our DFT code, 5 runs (174 atoms): 43 to 105 s each on one H100.", "HSE06 saddle search and single point, in our DFT code, 2 runs (174 atoms): 41 to 58 s each on one H100.", "r²SCAN relaxation and single point, in our DFT code, 3 runs (174 atoms): 373 to 831 s each on 8 vCPUs (Intel Xeon).", "HSE06 relaxation and single point, in our DFT code, 3 runs (174 atoms): 24 to 29 s each on one H100.", "the whole cell's rough r²SCAN force constants, by finite differences, in our DFT code, 4 runs (174 atoms): 12,744 to 30,620 s each on 4 vCPUs (AMD EPYC, Intel Xeon).", "single points in HSE06, DD-PBE0, HISS, with the search for lower states, in our DFT code (174 atoms): 1,094 s on 16 vCPUs (Intel Xeon).", "HSE06 saddle search and single point, in our DFT code (174 atoms): 2,884 s on 16 vCPUs (Intel Xeon).", "single point with r²SCAN, then the RPA, in our DFT code, 2 runs (174 atoms): 103 s each on one H100."]}